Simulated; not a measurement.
{"formula": "CaPd3Ga5", "space_group": "Cmcm", "property": "orbital make-up of the electronic states", "method": {"name": "r²SCAN, with Löwdin's projections of the states", "program": "our DFT code", "known_error": "In our tests on 61 crystals, our DFT code and VASP agreed within 0.05 eV on a centre and 1 point on a share nine times in ten, but another choice of orbitals often changes a share by 10 to 60% of itself, and typically moves a centre by 0.1 eV, or by 0.3 for an early metal's d and 0.7 for a metal's p."}, "notes": ["Our DFT code projects the states on free atoms' orbitals, made orthogonal by Löwdin's method, and our own script averages over energy, so counts and shares are approximate.", "A shell's centre is the mean energy of the middle 80% of its filled states, over all its element's atoms, and its marks are the means around their 10% and 90% points. Its count includes its share of the bonds, so a formally empty shell has one too.", "Energies are from the Fermi level, and states are counted down to −12 eV, or −17 for Ga 4s and Ga 4p. A shell may have gaps between its marks, so its centre is a mean and needn't be a level. Weight in a distant band can pull a mark far out, and the centre too.", "Densities of states are of both spins, and are converged to about 5%, except beside narrow peaks and in dips. Those at the Fermi level are averaged over about 0.1 eV, so beside a steep edge they take in its tail.", "The rest of the states lies in shells that aren't named, such as most elements' outer s, or in no orbital, as between the atoms. Most metals' empty p shells aren't projected on, so their neighbours' counts and shares take in part of that weight.", "The empty d shell of Ca is projected on for the shares, and not for the counts.", "The d shell of Ca is wide enough to take in part of the neighbours' states, so its weight at the Fermi level can be too high."], "structure": {"cell": {"a": 4.014, "b": 12.858, "c": 12.742}, "sites": [["Ca", "4c", 0, 0.1483, 0.25], ["Pd", "4c", 0, 0.8484, 0.25], ["Pd", "8f", 0, 0.3958, 0.5516], ["Ga", "4a", 0, 0, 0], ["Ga", "8f", 0, 0.2037, 0.5578], ["Ga", "8f", 0, 0.4302, 0.1511]], "relaxed_in": "r²SCAN", "starting_structure": "a guess, made by putting other elements into a known structure and scaling its cell"}, "values": {"filled_shells": {"Pd 4d": {"electrons_per_atom": 9.3, "centre_eV": -3.66, "lower_mark_eV": -5.3, "upper_mark_eV": -2.2}, "Ga 4s": {"electrons_per_atom": 1.1, "centre_eV": -6.68, "lower_mark_eV": -9.9, "upper_mark_eV": -1.5}, "Ga 4p": {"electrons_per_atom": 2.2, "centre_eV": -3.65, "lower_mark_eV": -8.2, "upper_mark_eV": -0.6}}, "states_at_the_fermi_level_per_eV_per_atom": 0.29, "mean_states_per_eV_per_atom_in_ranges_from_the_fermi_level": {"−1.5 to 0 eV": 0.4, "−0.3 to 0 eV": 0.3, "0 to 0.3 eV": 0.31, "0 to 1.5 eV": 0.29}, "shares_at_the_fermi_level_percent": {"Ga 4p": 55, "Pd 4d": 18, "Ga 4s": 9, "Ca 3d": 9, "the rest": 9}, "states_at_the_fermi_level_per_eV_per_atom_of_its_element": {"Ca 3d": 0.23, "Pd 4d": 0.16, "Ga 4s": 0.048, "Ga 4p": 0.29}}, "ground_state": {"method": "r²SCAN", "program": "our DFT code", "energy_above_hull_meV_per_atom": 108, "magnetic_order": "none"}, "notes_on_the_results": {"notes": ["Within 1.5 eV of the Fermi level the density of states, per eV and atom and averaged over about 0.1 eV, is highest (0.47) at −1.10 eV. Within 1.5 eV of the Fermi level it is lowest (0.23) at +1.45 eV."]}, "run_times": {"this_property": ["Our DFT code, r²SCAN single point with density of states, 2 runs (18 atoms, 243 k-points, 1,734-point k-mesh for the density of states): 2.2 to 2.8 min each on 16 vCPUs (Intel Xeon).", "Of these, the runs added for the analysis of the shells (methods run: r²SCAN) used 45 vCPU-minutes.", "Of these, the runs added for the analysis of the Fermi level (methods run: r²SCAN) used 36 vCPU-minutes.", "A calculation may also rest on runs that weren't added for it."]}}